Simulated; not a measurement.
{"property": "segregation of a dopant, solute or vacancy to a planar fault", "host": "NiAl", "host_structure": "B2", "fault": "antiphase boundary on (1 1 0), with a shift of 1/2[1 -1 1]", "guest": "Mo on a site of Al", "series": ["Guests on sites of Al at the antiphase boundary on (1 1 0), with a shift of 1/2[1 -1 1] in B2 NiAl"], "definition": "A segregation energy is that of the cell with the guest at a site, less that with it at the reference, 11.2 Å from the fault's middle. A negative one means that the fault binds the guest. As the clean fault relaxed, its two sides moved 0.8 Å sideways from the ideal structure's.", "method": "r²SCAN, with plane waves and PAW, in a fixed periodic cell of 144 sites, in which the faults lie 24 Å apart and the guest 8.1 Å from its images. The learned potential PET-MAD, which knows no charge, relaxed 15 starts, with the guest or its neighbours pushed off each site. r²SCAN relaxed every atom, from each ideal site, keeping each start's symmetry. The plane waves faded out smoothly about a cutoff of 480 eV, with Gaussian smearing of 0.2 eV, and energies are taken to zero width. It was relaxed on 3×3×1 k-points, and its energy is on 9×8×2. The DFT code's search for lower electronic states ran on each final structure, on the coarser mesh, and included magnetic ones. PBEsol and RPBE repeated the main sites as single points on r²SCAN's structures, at 360 and 360 eV. The structures were scaled by 0.999 for PBEsol and 1.018 for RPBE, which brings the pure host to that functional's own volume. There is no spin–orbit coupling, and no vibration or temperature. Neighbours are listed out to 3.03 Å, or to 1.22 times the nearest one's distance if that is more.", "known_errors": "These segregation energies haven't been checked against measurements. Wider or longer cells, or denser k-meshes, moved the energies of ten substitutional solutes in nonmagnetic elemental metals by 0.005 eV (5%) on average, and at most by 0.02. Larger cells weren't tried in compounds. A search with three times the starts and no symmetry changed one of 13 cases drawn at random, none of them an interstitial, by over 0.01 eV. That was Ni in TiN, by 0.06, which can leave its site in several directions. A metal's expansion is an estimate, corrected by the finer mesh's stress and a guessed stiffness, and can differ by 0.05 Å from its relaxed structure's.", "segregation_energy_on_the_site_nearest_the_fault's_middle_eV": {"r2SCAN": -0.375, "PBEsol": -0.341, "RPBE": -0.321}, "agreement": "The methods agree on the sign. They span 0.054, or 16% of their mean size.", "sites": [{"height_ang": -1.08, "segregation_energy_eV": {"r2SCAN": -0.375, "PBEsol": -0.341, "RPBE": -0.321}, "r2SCAN": {"without_the_guest": {"neighbours_ang": "2 Ni at 2.449, 2 Ni at 2.477, 2 Ni at 2.484, 1 Ni at 2.497, 2 Al at 2.736, 2 Al at 2.827, 2 Al at 2.864", "bader_charge_e": 1.84}, "neighbours_ang": "2 Ni at 2.475, 1 Ni at 2.479, 2 Ni at 2.514, 2 Ni at 2.540, 2 Al at 2.662, 2 Al at 2.867, 1 Al at 2.883, 1 Al at 2.961", "move_off_the_site_ang": 0.14, "bader_charge_e": 0.1, "segregation_on_the_coarser_mesh_eV": -0.329}}, {"height_ang": -3.05, "segregation_energy_eV": {"r2SCAN": -0.142, "PBEsol": -0.135, "RPBE": -0.129}, "r2SCAN": {"without_the_guest": {"neighbours_ang": "2 Ni at 2.468, 6 Ni at 2.481, 2 Al at 2.827, 3 Al at 2.863, 1 Al at 2.890", "bader_charge_e": 1.96}, "neighbours_ang": "2 Ni at 2.463, 4 Ni at 2.498, 2 Ni at 2.503, 1 Al at 2.831, 1 Al at 2.845, 3 Al at 2.883, 1 Al at 2.919", "move_off_the_site_ang": 0.03, "bader_charge_e": 0.47, "segregation_on_the_coarser_mesh_eV": -0.106}}, {"height_ang": -5.09, "segregation_energy_eV": {"r2SCAN": 0.015}, "r2SCAN": {"without_the_guest": {"neighbours_ang": "4 Ni at 2.478, 4 Ni at 2.482, 3 Al at 2.859, 2 Al at 2.864, 1 Al at 2.890", "bader_charge_e": 1.93}, "neighbours_ang": "4 Ni at 2.489, 4 Ni at 2.494, 2 Al at 2.871, 2 Al at 2.880, 1 Al at 2.887, 1 Al at 2.913", "move_off_the_site_ang": 0.01, "bader_charge_e": 0.47, "segregation_on_the_coarser_mesh_eV": 0.044}}, {"height_ang": -9.14, "segregation_energy_eV": {"r2SCAN": -0.011}, "r2SCAN": {"without_the_guest": {"neighbours_ang": "8 Ni at 2.479, 5 Al at 2.864, 1 Al at 2.869", "bader_charge_e": 1.94}, "neighbours_ang": "7 Ni at 2.491, 1 Ni at 2.494, 1 Al at 2.877, 5 Al at 2.883", "move_off_the_site_ang": 0.01, "bader_charge_e": 0.46, "segregation_on_the_coarser_mesh_eV": 0.007}}, {"height_ang": -11.16, "role": "the reference", "stands_at_eV": 0.0, "r2SCAN": {"without_the_guest": {"neighbours_ang": "8 Ni at 2.481, 6 Al at 2.864", "bader_charge_e": 1.94}, "neighbours_ang": "8 Ni at 2.492, 6 Al at 2.881", "move_off_the_site_ang": 0.0, "bader_charge_e": 0.46}}], "relaxation_volume_at_the_reference_from_the_cell's_pressure_r2SCAN_ang3": 4.6, "clean_fault_r2SCAN": {"energy_mJ_per_m2": 550, "expansion_along_the_normal_ang": 0.09, "volume_for_each_site_ang3": 11.79}, "perfect_crystal_r2SCAN": {"space_group": "Pm-3m (221)", "unstrained_cell_to_which_the_indices_refer": {"a_ang": 2.864, "b_ang": 2.864, "c_ang": 2.864, "alpha": 90.0, "beta": 90.0, "gamma": 90.0}, "bulk_modulus_at_fixed_shape_and_sites_GPa": 176}, "structures_r2SCAN": {"about": "The atoms are those nearest the guest, in Å from it, with z along the fault's normal.", "cell_ang": [[0.0, 8.1, 0.0], [-8.592, 0.0, 0.0], [-1.432, -2.842, 24.389]], "at_a_height_of_-1.08_ang": ["Mo 0.000 0.000 0.000", "Ni -0.001 1.376 2.054", "Ni -1.481 -1.984 -0.093", "Ni 1.479 -1.987 -0.088", "Ni 1.404 2.081 -0.077", "Ni -1.410 2.083 -0.080", "Ni -1.410 0.062 -2.111", "Ni 1.406 0.063 -2.114", "Al -1.452 -0.723 2.109", "Al 1.452 -0.725 2.110", "Al 2.862 0.057 -0.125", "Al -2.866 0.059 -0.125", "Al -0.001 -1.973 -2.101", "Al -0.002 2.084 -2.103", "Ni -0.002 -2.697 1.994", "Ni 2.843 1.320 2.017", "Ni -2.846 1.322 2.017", "Al -0.002 -3.976 -0.152", "Al 2.865 -1.965 -2.112", "Al -2.871 -1.965 -2.113", "Al 2.858 2.078 -2.108", "Al -2.863 2.078 -2.108", "Al -0.002 0.068 -4.147", "Ni -0.001 -0.725 4.100", "Al -1.432 3.367 2.073", "Al 1.430 3.368 2.073", "Ni -2.887 -2.744 2.037", "Ni 2.889 -2.746 2.037", "Al -1.437 1.311 4.059", "Al 1.435 1.312 4.059"], "at_the_reference": ["Mo 0.000 0.000 0.000", "Ni 1.439 2.033 0.003", "Ni -1.440 -2.033 0.000", "Ni -1.441 2.033 0.000", "Ni 1.442 -2.033 0.004", "Ni 1.444 -0.006 2.033", "Ni -1.440 -0.001 -2.036", "Ni -1.442 -0.004 2.035", "Ni 1.438 -0.002 -2.038", "Al 0.000 2.031 2.039", "Al 0.000 2.033 -2.042", "Al 0.000 -2.036 2.039", "Al 0.000 -2.034 -2.041", "Al 2.882 -0.001 -0.002", "Al -2.882 -0.001 -0.002", "Al 0.000 4.050 -0.001", "Al -2.867 2.022 2.030", "Al 2.868 2.022 2.032", "Al 2.866 2.024 -2.034", "Al 2.867 -2.026 -2.033", "Al -2.868 2.024 -2.034", "Al -2.867 -2.028 2.031", "Al -0.001 0.000 -4.058", "Al -2.868 -2.026 -2.035", "Al 2.869 -2.029 2.032", "Al 0.000 0.002 4.060"]}, "run_times": ["r²SCAN relaxation of the perfect crystal, in the DFT code (2 atoms): 16 s on 8 vCPUs (AMD EPYC).", "a search of a boundary's structures on the learned potential PET-MAD (24 atoms): 40 s on 16 vCPUs (AMD EPYC).", "r²SCAN relaxation of a fault, with single points of it and of the perfect crystal, in the DFT code (24 atoms): 543 s on 16 vCPUs (AMD EPYC).", "a search of a guest's sites and forms on the learned potential PET-MAD (144 atoms): 45 s on 16 vCPUs (AMD EPYC).", "r²SCAN runs of the wide cell without a guest, in the DFT code, 2 runs (144 atoms): 416 to 497 s each on 16 vCPUs (AMD EPYC).", "r²SCAN relaxation and single point of a guest at one site, in the DFT code, 5 runs (144 atoms): 978 to 1,389 s each on 32 vCPUs (AMD EPYC, Intel Xeon).", "PBEsol search for the perfect crystal's volume, in the DFT code (2 atoms): 5 s on 8 vCPUs (AMD EPYC).", "PBEsol single points on r²SCAN's structures, in the DFT code, 3 runs (144 atoms): 631 to 797 s each on 16 vCPUs (AMD EPYC, Intel Xeon).", "RPBE search for the perfect crystal's volume, in the DFT code (2 atoms): 7 s on 8 vCPUs (AMD EPYC).", "RPBE single points on r²SCAN's structures, in the DFT code, 3 runs (144 atoms): 666 to 904 s each on 16 vCPUs (AMD EPYC, Intel Xeon)."]}